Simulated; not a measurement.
{"formula": "Cs3BiO4", "space_group": "P-1", "property": "Bader charges", "method": {"name": "r²SCAN, with Bader's analysis of the density", "program": "our DFT code", "known_error": "In our tests on over 100 crystals, our DFT code's and VASP's mean charges of an element differed by 0.01 e in the median, and by about 0.3 e at most, in perchlorates, where our DFT code's match a calculation with all the electrons."}, "notes": ["Sites are numbered by element in the order of the structure's list, and are given only where an element's atoms differ by 0.05 e or more.", "A Bader charge is not an oxidation state: in a salt it's usually smaller, and in an alloy it also counts how the atoms share the space.", "Our own script averages the atoms' charges, and gives any maximum of the density on a bond between two like atoms of a non-metal or metalloid to those atoms.", "The values leave out spin–orbit coupling.", "The remaining notes are on the crystal's structure and ground state.", "The gap in r²SCAN is typically 20 to 30% too narrow, by our tests."], "caution": "The crystal's structure or ground state is in some doubt; see the notes after the results.", "structure": {"cell": {"a": 6.941, "b": 7.271, "c": 8.371, "alpha": 105.91, "beta": 94.72, "gamma": 106.16}, "sites": [["Cs", "2i", 0.1594, 0.2663, 0.4426], ["Cs", "2i", 0.1701, 0.2678, 0.9571], ["Cs", "2i", 0.3287, 0.7305, 0.8191], ["Bi", "2i", 0.3525, 0.8046, 0.3254], ["O", "2i", 0.0733, 0.5915, 0.2834], ["O", "2i", 0.286, 0.9505, 0.1646], ["O", "2i", 0.3335, 0.9569, 0.5735], ["O", "2i", 0.4949, 0.3962, 0.7499]], "relaxed_in": "r²SCAN", "starting_structure": "a guess, made by putting other elements into another crystal's structure, and relaxing or resizing it with learned potentials"}, "values": {"mean_charges_e": {"Cs": 0.84, "Bi": 2.35, "O": -1.22}, "charges_of_unlike_sites_e": {"O1": -1.24, "O2": -1.24, "O3": -1.18, "O4": -1.21}, "mean_basin_volumes_Å3": {"Cs": 34.8, "Bi": 16.2, "O": 17.9}}, "ground_state": {"method": "r²SCAN", "program": "our DFT code", "energy_above_hull_meV_per_atom": 0, "magnetic_order": "none"}, "notes_on_the_results": {"notes": ["The remaining notes are on the crystal's structure and ground state.", "Learned potentials relaxed some other structures of this formula and put them higher, and DFT didn't calculate them, so one may still be lower."]}, "run_times": {"this_property": ["Our DFT code, r²SCAN single point with Bader charges (16 atoms, 120 k-points): 24 s on 16 vCPUs (Intel Xeon)."]}}